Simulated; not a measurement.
{"material": "Pnma TiSi(110) on P6₃/mmc MoSe₂(0001)", "family": "metals on semiconductors and insulators", "design": {"substrate": "MoSe2", "film": "TiSi", "fit": 1}, "method": "One abrupt interface between two stoichiometric slabs in vacuum, at 0 K, with the film strained to the substrate. Indices are on the axes of each space group's standard setting. Each crystal was relaxed beforehand in r²SCAN+rVV10 in VASP. The learned potential PET-MAD ranked its faces and endings, and with D3 chose the arrangement, and but for magnetic metals and some other magnets set the film's thinning and inner displacements and each slab's far face, which DFT holds as they are. r²SCAN+rVV10 in our DFT code (PAW, 480 eV, dipole correction) relaxed up to 6 Å on each side of the interface, and the same atoms of each slab alone, for up to three pairs of endings. The values are those of the pair with the highest work of separation less the cost of its two cuts, which is the potential's less what the bare slabs gain in DFT. Band edges are those of the unstrained bulk crystals in HSE06, plus any spin–orbit shift from r²SCAN in VASP, lined up by the atoms' potentials in each slab's middle, and followed to the interface along any field there.", "check_against_measurements": {"summary": "The barriers were compared with published measurements on 249 pairs, whatever face was measured and with a pair's two barriers related by its measured gap, and were 0.45 eV off for electrons and 0.53 for holes (root mean square), with the largest misses on wide gaps. Their differences between two substrates under one metal beat predicting none, though for electrons only narrowly without the gaps of over 5 eV, but those between two metals on one substrate didn't: they were 0.44 eV off against 0.38, though 70% of those measured at 0.2 eV or more had the right sign. The works were compared with those of 62 pairs, mostly from liquid drops on ceramics or glass and then raised by 28% (the median by which the solid metals' calculated surface energies exceed their liquids' measured surface tensions), and were 0.76 J/m² too high on average, most of all on nitrides, SiC and diamond, and their differences were worse than predicting none (1.04 against 0.54 J/m²). The dipole is unchecked. Where two metals' barriers were calculated to differ by 0.65 eV or more, the measured difference was typically a third of that, so a ranking of metals is the calculation's, and may not hold in real contacts. The 25 electron barriers that were calculated at 0.6 eV or less, with 1.5 eV or more for holes, were 0.5 eV too low on average. About a fifth of the library was added after this comparison: most of its magnets, ordered alloys and semimetals, every crystal of over 24 atoms, and those with Pr, Nd or a noble gas. Eleven electron barriers with those metals, seven of them Cr's, were then 0.77 eV off, or 0.43 without Cr on BN, which was 2.2 eV too low. Three more were stopped unfinished.", "properties": {"electron barrier": {"bar": "missed, with an error in a change of substrate of 0.63 eV, against a bar of 0.40 and 1.31 for predicting no change", "least_change_taken_as_resolved": "0.65 eV"}, "hole barrier": {"bar": "missed, with an error in a change of substrate of 0.80 eV, against a bar of 0.40 and 1.71 for predicting no change", "least_change_taken_as_resolved": "0.8 eV"}}, "failed": {"a barrier's change between two metals on one substrate": "an error of 0.44 eV, against a bar of 0.40 and 0.38 for predicting no change", "work of separation": "an error in a change of 1.04 J/m², against a bar of 0.45 and 0.54 for predicting no change"}}, "known_limit": "Against measurements of liquid metals on crystals with a gap, this method's works of separation did worse than predicting no change. They are those of ideal, clean faces, and can be many times the measured ones, above all on diamond, SiC and nitrides.", "warnings": ["Nothing tests how far the two crystals would react in time, or whether this interface could be grown. Other faces, endings or oxygen contents can give very different values."], "substrate": {"formula": "MoSe2", "space_group": "P6_3/mmc", "lattice_lengths_A": [3.31, 3.31, 13.126], "face": "(0001)", "cells_in_the_ending": 1, "outer_planes_before_relaxing": "Se, Mo at 1.7 Å", "on_the_relaxed_bare_face": "each element's outermost atom lies at a depth of 0.0 Å for Se and 1.7 Å for Mo", "hse06_gap_eV": 1.4, "r2scan_rvv10_gap_without_spin_orbit_coupling_eV": 1.0, "spin_orbit_coupling_included": true, "bare_ionisation_energy_eV": 5.4, "bare_electron_affinity_eV": 4.0}, "film": {"formula": "TiSi", "space_group": "Pnma", "lattice_lengths_A": [6.5, 3.627, 4.988], "face": "(110)", "cells_in_the_ending": 1, "outer_planes_before_relaxing": "Ti, Si₂ at 0.6 Å, Ti at 1.1 Å, Ti at 1.6 Å", "on_the_relaxed_bare_face": "each element's outermost atom lies at a depth of 0.0 Å for Ti and 0.1 Å for Si", "note": "The lattice lengths are the unstrained crystal's, and the bare levels the strained film's.", "bare_work_function_eV": 4.03}, "fit": "3 cells of TiSi(110) on 11 of MoSe₂(0001), with [1-11] along [5-4-10], in 104.4 Å² and 228 atoms; the film is strained by −2.3% and −4.1% in the plane and +1.6% along its normal", "values": {"electron_barrier_eV": 0.39, "hole_barrier_eV": 1.01, "work_of_separation_J_per_m2": 0.64, "shortest_distance_across_A": 2.62, "interface_dipole_eV": -0.35}, "standard_errors": {}, "definitions": {"electron_barrier_eV": "The substrate's conduction edge less the Fermi level.", "hole_barrier_eV": "The Fermi level less the substrate's valence edge.", "work_of_separation_J_per_m2": "The energy to part the interface into two relaxed slabs, with the film still strained.", "shortest_distance_across_A": "The shortest distance between an atom of the substrate and one of the film.", "interface_dipole_eV": "How far joining raises the film's levels against the substrate's, from where a common vacuum level puts them."}, "search": ["the learned potential PET-MAD, with D3's dispersion, relaxed 32 placings of 2 pairs of endings, and has a work of separation of 0.82 J/m² for this one", "MoSe₂ ends, before relaxing and in one cell of its face, in Se, Mo at 1.7 Å", "TiSi ends, before relaxing and in one cell of its face, in Ti, Si₂ at 0.6 Å, Ti at 1.1 Å, Ti at 1.6 Å"], "other_endings": ["in the same DFT with TiSi ending in Si, Ti at 0.4 Å, Ti at 0.9 Å, Si₂ at 1.4 Å (the cut goes through a plane of Si₂, and leaves it partly filled, with Si), which ranks 0.17 J/m² behind: electron barrier 0.41 eV, hole barrier 0.99 eV, dipole −0.07 eV and work of separation 0.53 J/m², with a bare work function of 4.34 eV for TiSi and Si–Se nearest across (its joined cell's furthest atom, of Si, moved 0.33 Å)"], "bonding": "shortest distance across 2.62 Å (Ti–Se, the film's atom first); contacts within 1.17 times their covalent radii and 0.7 Å of both atoms' shortest: Ti–Se 3.8 per nm² at 2.62–2.94 Å", "structure": {"cell_A": [[-1.655, 8.6, 0.0], [-11.585, -2.867, 0.0], [0.0, 0.0, 51.2]], "symbols": "Se Mo Se Se Mo Se Se Mo Se Se Mo Se Se Mo Se Se Mo Se Se Mo Se Se Mo Se Se Mo Se Se Mo Se Se Mo Se Se Mo Se Se Mo Se Se Mo Se Se Mo Se Se Mo Se Se Mo Se Se Mo Se Se Mo Se Se Mo Se Se Mo Se Se Mo Se Se Mo Se Se Mo Se Se Mo Se Se Mo Se Se Mo Se Se Mo Se Se Mo Se Se Mo Se Se Mo Se Se Mo Se Se Mo Se Se Mo Se Se Mo Se Se Mo Se Se Mo Se Se Mo Se Se Mo Se Se Mo Se Se Mo Se Se Mo Se Se Mo Se Se Mo Se Ti Si Si Ti Ti Si Si Ti Ti Si Si Ti Ti Si Si Ti Ti Si Si Ti Ti Si Si Ti Ti Si Si Ti Ti Si Si Ti Ti Si Si Ti Ti Si Si Ti Ti Si Si Ti Ti Si Si Ti Ti Si Si Ti Ti Si Si Ti Ti Si Si Ti Ti Si Si Ti Ti Si Si Ti Ti Si Si Ti Ti Si Si Ti Ti Si Si Ti Ti Si Si Ti Ti Si Si Ti Ti Si Si Ti Ti Si Si Ti", "substrate_atoms": 132, "positions_from_the_learned_potential_A": [[-8.27, 0.96, 6.86], [-9.93, 1.91, 8.52], [-8.27, 0.95, 10.17], [-9.93, 1.91, 13.45], [-8.27, 0.96, 15.11], [-9.93, 1.91, 16.77], [-8.27, 0.96, 20.01], [-9.93, 1.91, 21.67], [-8.27, 0.96, 23.33], [-9.94, 1.92, 26.59], [-8.27, 0.96, 28.22], [-9.94, 1.9, 29.87], [-9.93, 3.82, 6.86], [-11.58, 4.78, 8.52], [-9.93, 3.82, 10.17], [-11.58, 4.78, 13.45], [-9.93, 3.82, 15.11], [-11.58, 4.78, 16.77], [-9.93, 3.82, 20.01], [-11.58, 4.78, 21.67], [-9.93, 3.82, 23.33], [-11.58, 4.76, 26.58], [-9.94, 3.83, 28.25], [-11.61, 4.8, 29.91], [-4.96, 0.96, 6.86], [-6.62, 1.91, 8.52], [-4.96, 0.95, 10.17], [-6.62, 1.91, 13.45], [-4.96, 0.96, 15.11], [-6.62, 1.91, 16.77], [-4.96, 0.96, 20.01], [-6.62, 1.91, 21.67], [-4.96, 0.96, 23.33], [-6.62, 1.91, 26.56], [-4.98, 0.95, 28.23], [-6.61, 1.9, 29.89], [-6.62, 3.82, 6.86], [-8.27, 4.78, 8.52], [-6.62, 3.82, 10.17], [-8.27, 4.78, 13.45], [-6.62, 3.82, 15.11], [-8.27, 4.78, 16.77], [-6.62, 3.82, 20.01], [-8.27, 4.78, 21.67], [-6.62, 3.82, 23.33], [-8.28, 4.77, 26.59], [-6.6, 3.8, 28.22], [-8.25, 4.77, 29.89], [-8.27, 6.69, 6.86], [-8.27, -0.96, 8.52], [-8.27, 6.69, 10.17], [-8.27, -0.96, 13.45], [-8.27, 6.69, 15.11], [-8.27, -0.96, 16.77], [-8.27, 6.69, 20.01], [-8.27, -0.96, 21.67], [-8.27, 6.69, 23.33], [-8.26, -0.95, 26.56], [-8.28, 6.7, 28.23], [-8.27, -0.93, 29.88], [-1.65, 0.96, 6.86], [-3.31, 1.91, 8.52], [-1.65, 0.95, 10.17], [-3.31, 1.91, 13.45], [-1.66, 0.96, 15.11], [-3.31, 1.91, 16.77], [-1.66, 0.96, 20.01], [-3.31, 1.91, 21.67], [-1.66, 0.96, 23.33], [-3.3, 1.91, 26.58], [-1.64, 0.94, 28.24], [-3.31, 1.93, 29.88], [-3.31, 3.82, 6.86], [-4.96, 4.78, 8.52], [-3.31, 3.82, 10.17], [-4.96, 4.78, 13.45], [-3.31, 3.82, 15.11], [-4.96, 4.78, 16.77], [-3.31, 3.82, 20.01], [-4.96, 4.78, 21.67], [-3.31, 3.82, 23.33], [-4.96, 4.78, 26.55], [-3.29, 3.84, 28.22], [-4.96, 4.81, 29.82], [-4.96, 6.69, 6.86], [-4.96, -0.96, 8.52], [-4.96, 6.69, 10.17], [-4.96, -0.96, 13.45], [-4.96, 6.69, 15.11], [-4.96, -0.96, 16.77], [-4.96, 6.69, 20.01], [-4.96, -0.96, 21.67], [-4.96, 6.69, 23.33], [-4.98, -0.95, 26.56], [-4.97, 6.71, 28.2], [-4.97, -0.96, 29.86], [-9.93, -1.91, 6.86], [-11.58, -0.96, 8.52], [-9.93, -1.91, 10.17], [-11.58, -0.96, 13.45], [-9.93, -1.91, 15.11], [-11.58, -0.96, 16.77], [-9.93, -1.91, 20.01], [-11.58, -0.96, 21.67], [-9.93, -1.91, 23.33], [-11.58, -0.96, 26.57], [-9.9, -1.92, 28.21], [-11.55, -1.0, 29.87], [-11.58, 0.96, 6.86], [-1.65, 4.78, 8.52], [-11.58, 0.95, 10.17], [-1.66, 4.78, 13.45], [-11.58, 0.96, 15.11], [-1.66, 4.78, 16.77], [-11.58, 0.96, 20.01], [-1.66, 4.78, 21.67], [-11.58, 0.96, 23.33], [-1.64, 4.79, 26.58], [-11.59, 0.95, 28.24], [-1.65, 4.78, 29.9], [-1.65, 6.69, 6.86], [-3.31, 7.64, 8.52], [-1.65, 6.69, 10.17], [-3.31, 7.64, 13.45], [-1.66, 6.69, 15.11], [-3.31, 7.64, 16.77], [-1.66, 6.69, 20.01], [-3.31, 7.64, 21.67], [-1.66, 6.69, 23.33], [-3.3, 7.65, 26.57], [-1.67, 6.7, 28.25], [-3.34, 7.65, 29.88], [-5.5, 6.87, 44.34], [-6.37, -1.55, 44.19], [-7.22, 2.39, 44.03], [-5.39, 0.72, 43.33], [-5.43, 3.83, 42.86], [-7.94, 4.17, 42.69], [-4.57, 6.06, 42.21], [-7.02, 6.32, 41.79], [-3.13, -0.16, 41.39], [-5.55, 0.08, 40.89], [-6.62, 3.94, 40.65], [-9.14, 4.24, 40.24], [-4.8, 5.42, 39.74], [-7.36, 5.72, 39.32], [-3.95, 7.68, 39.07], [-4.73, -0.68, 38.62], [-6.89, 3.33, 38.17], [-9.32, 3.59, 37.74], [-5.93, 5.53, 37.46], [-8.48, 5.84, 37.04], [-4.13, 7.02, 36.56], [-6.66, 7.33, 36.14], [-6.08, 2.57, 35.87], [-8.5, 2.83, 35.42], [-6.25, 4.94, 35.0], [-8.7, 5.19, 34.58], [-5.33, 7.09, 34.1], [-6.19, -1.17, 33.93], [-6.24, 1.97, 33.38], [-4.42, 0.29, 32.79], [-5.24, 4.24, 32.62], [-7.8, 4.43, 32.42], [-8.26, 0.18, 44.34], [-10.78, 0.36, 44.19], [-11.63, 4.3, 44.03], [-9.8, 2.63, 43.33], [-9.84, 5.74, 42.86], [-10.7, -2.51, 42.69], [-7.33, -0.63, 42.21], [-9.77, -0.36, 41.79], [-7.54, 1.75, 41.39], [-9.96, 1.99, 40.89], [-11.03, 5.85, 40.65], [-0.32, 0.42, 40.24], [-7.56, -1.27, 39.74], [-10.11, -0.97, 39.32], [-6.71, 0.99, 39.07], [-9.14, 1.23, 38.62], [-11.31, 5.25, 38.17], [-2.15, 8.36, 37.74], [-8.69, -1.15, 37.46], [-11.24, -0.85, 37.01], [-6.89, 0.33, 36.56], [-9.42, 0.64, 36.13], [-10.49, 4.5, 35.9], [-12.9, 4.73, 35.43], [-9.01, -1.74, 34.98], [-11.44, -1.53, 34.5], [-8.08, 0.42, 34.09], [-10.6, 0.73, 33.92], [-10.66, 3.87, 33.46], [-8.83, 2.22, 32.81], [-9.68, 6.15, 32.64], [-10.55, -2.3, 32.23], [-1.09, 4.96, 44.34], [-3.61, 5.14, 44.19], [-2.8, 0.48, 44.03], [-2.63, 7.41, 43.33], [-1.02, 1.92, 42.86], [-3.53, 2.26, 42.69], [-11.75, 1.28, 42.21], [-2.6, 4.41, 41.79], [-11.95, 3.66, 41.39], [-2.79, 6.77, 40.89], [-2.2, 2.03, 40.65], [-4.73, 2.33, 40.24], [-11.97, 0.64, 39.74], [-2.94, 3.81, 39.32], [-11.12, 2.9, 39.07], [-1.97, 6.01, 38.62], [-2.48, 1.42, 38.17], [-4.91, 1.67, 37.73], [-1.51, 3.62, 37.46], [-4.07, 3.92, 37.03], [-11.3, 2.24, 36.56], [-2.25, 5.41, 36.14], [-1.65, 0.66, 35.87], [-4.07, 0.91, 35.42], [-1.83, 3.02, 35.01], [-4.28, 3.27, 34.57], [-12.5, 2.31, 34.11], [-3.43, 5.51, 33.93], [-1.84, 0.05, 33.4], [-1.66, 6.99, 32.84], [-0.86, 2.35, 32.62], [-3.36, 2.47, 32.41]], "relaxed_positions_A": [[-8.27, 0.96, 6.86], [-9.93, 1.91, 8.52], [-8.27, 0.95, 10.17], [-9.93, 1.91, 13.45], [-8.27, 0.96, 15.11], [-9.93, 1.91, 16.77], [-8.27, 0.96, 20.01], [-9.93, 1.91, 21.67], [-8.27, 0.96, 23.33], [-9.93, 1.93, 26.54], [-8.26, 0.98, 28.18], [-9.92, 1.91, 29.85], [-9.93, 3.82, 6.86], [-11.58, 4.78, 8.52], [-9.93, 3.82, 10.17], [-11.58, 4.78, 13.45], [-9.93, 3.82, 15.11], [-11.58, 4.78, 16.77], [-9.93, 3.82, 20.01], [-11.58, 4.78, 21.67], [-9.93, 3.82, 23.33], [-11.57, 4.77, 26.54], [-9.93, 3.82, 28.22], [-11.59, 4.82, 29.88], [-4.96, 0.96, 6.86], [-6.62, 1.91, 8.52], [-4.96, 0.95, 10.17], [-6.62, 1.91, 13.45], [-4.96, 0.96, 15.11], [-6.62, 1.91, 16.77], [-4.96, 0.96, 20.01], [-6.62, 1.91, 21.67], [-4.96, 0.96, 23.33], [-6.6, 1.91, 26.51], [-4.97, 0.96, 28.19], [-6.6, 1.92, 29.86], [-6.62, 3.82, 6.86], [-8.27, 4.78, 8.52], [-6.62, 3.82, 10.17], [-8.27, 4.78, 13.45], [-6.62, 3.82, 15.11], [-8.27, 4.78, 16.77], [-6.62, 3.82, 20.01], [-8.27, 4.78, 21.67], [-6.62, 3.82, 23.33], [-8.28, 4.78, 26.56], [-6.58, 3.8, 28.16], [-8.23, 4.77, 29.85], [-8.27, 6.69, 6.86], [-8.27, -0.96, 8.52], [-8.27, 6.69, 10.17], [-8.27, -0.96, 13.45], [-8.27, 6.69, 15.11], [-8.27, -0.96, 16.77], [-8.27, 6.69, 20.01], [-8.27, -0.96, 21.67], [-8.27, 6.69, 23.33], [-8.25, -0.93, 26.52], [-8.26, 6.71, 28.19], [-8.25, -0.93, 29.85], [-1.65, 0.96, 6.86], [-3.31, 1.91, 8.52], [-1.65, 0.95, 10.17], [-3.31, 1.91, 13.45], [-1.66, 0.96, 15.11], [-3.31, 1.91, 16.77], [-1.66, 0.96, 20.01], [-3.31, 1.91, 21.67], [-1.66, 0.96, 23.33], [-3.3, 1.92, 26.55], [-1.63, 0.94, 28.18], [-3.29, 1.94, 29.84], [-3.31, 3.82, 6.86], [-4.96, 4.78, 8.52], [-3.31, 3.82, 10.17], [-4.96, 4.78, 13.45], [-3.31, 3.82, 15.11], [-4.96, 4.78, 16.77], [-3.31, 3.82, 20.01], [-4.96, 4.78, 21.67], [-3.31, 3.82, 23.33], [-4.95, 4.79, 26.5], [-3.29, 3.86, 28.17], [-4.95, 4.81, 29.79], [-4.96, 6.69, 6.86], [-4.96, -0.96, 8.52], [-4.96, 6.69, 10.17], [-4.96, -0.96, 13.45], [-4.96, 6.69, 15.11], [-4.96, -0.96, 16.77], [-4.96, 6.69, 20.01], [-4.96, -0.96, 21.67], [-4.96, 6.69, 23.33], [-4.96, -0.94, 26.52], [-4.96, 6.72, 28.16], [-4.95, -0.95, 29.84], [-9.93, -1.91, 6.86], [-11.58, -0.96, 8.52], [-9.93, -1.91, 10.17], [-11.58, -0.96, 13.45], [-9.93, -1.91, 15.11], [-11.58, -0.96, 16.77], [-9.93, -1.91, 20.01], [-11.58, -0.96, 21.67], [-9.93, -1.91, 23.33], [-11.57, -0.94, 26.53], [-9.89, -1.9, 28.16], [-11.55, -1.0, 29.83], [-11.58, 0.96, 6.86], [-1.65, 4.78, 8.52], [-11.58, 0.95, 10.17], [-1.66, 4.78, 13.45], [-11.58, 0.96, 15.11], [-1.66, 4.78, 16.77], [-11.58, 0.96, 20.01], [-1.66, 4.78, 21.67], [-11.58, 0.96, 23.33], [-1.63, 4.8, 26.54], [-11.57, 0.96, 28.2], [-1.65, 4.79, 29.87], [-1.65, 6.69, 6.86], [-3.31, 7.64, 8.52], [-1.65, 6.69, 10.17], [-3.31, 7.64, 13.45], [-1.66, 6.69, 15.11], [-3.31, 7.64, 16.77], [-1.66, 6.69, 20.01], [-3.31, 7.64, 21.67], [-1.66, 6.69, 23.33], [-3.29, 7.65, 26.51], [-1.66, 6.71, 28.21], [-3.32, 7.66, 29.86], [-5.51, 6.84, 44.4], [-6.38, -1.57, 44.26], [-7.23, 2.36, 44.09], [-5.4, 0.69, 43.39], [-5.44, 3.8, 42.93], [-7.95, 4.15, 42.76], [-4.59, 6.04, 42.28], [-7.03, 6.3, 41.85], [-3.14, -0.19, 41.46], [-5.56, 0.05, 40.96], [-6.63, 3.91, 40.72], [-9.16, 4.21, 40.3], [-4.81, 5.39, 39.81], [-7.37, 5.7, 39.38], [-3.96, 7.65, 39.13], [-4.74, -0.7, 38.69], [-6.91, 3.31, 38.24], [-9.33, 3.56, 37.8], [-5.93, 5.52, 37.52], [-8.49, 5.83, 37.09], [-4.14, 7.0, 36.6], [-6.67, 7.31, 36.18], [-6.08, 2.57, 35.93], [-8.5, 2.83, 35.47], [-6.27, 4.93, 35.03], [-8.72, 5.19, 34.62], [-5.34, 7.09, 34.13], [-6.22, -1.16, 33.97], [-6.25, 1.97, 33.44], [-4.45, 0.29, 32.85], [-5.27, 4.24, 32.65], [-7.84, 4.42, 32.43], [-8.27, 0.15, 44.4], [-10.79, 0.34, 44.26], [-11.64, 4.28, 44.09], [-9.82, 2.61, 43.39], [-9.86, 5.71, 42.93], [-10.71, -2.54, 42.76], [-7.34, -0.65, 42.28], [-9.79, -0.39, 41.85], [-7.55, 1.72, 41.46], [-9.97, 1.96, 40.96], [-11.04, 5.82, 40.72], [-0.33, 0.39, 40.3], [-7.57, -1.3, 39.81], [-10.13, -0.99, 39.38], [-6.72, 0.96, 39.13], [-9.15, 1.21, 38.69], [-11.32, 5.22, 38.24], [-2.16, 8.34, 37.79], [-8.69, -1.17, 37.52], [-11.25, -0.87, 37.06], [-6.9, 0.31, 36.6], [-9.42, 0.62, 36.18], [-10.49, 4.49, 35.95], [-12.91, 4.73, 35.47], [-9.03, -1.75, 35.02], [-11.46, -1.53, 34.56], [-8.1, 0.42, 34.14], [-10.63, 0.74, 33.98], [-10.67, 3.88, 33.51], [-8.87, 2.22, 32.85], [-9.72, 6.15, 32.68], [-10.59, -2.31, 32.28], [-1.1, 4.93, 44.4], [-3.62, 5.11, 44.26], [-2.82, 0.45, 44.09], [-2.64, 7.38, 43.39], [-1.03, 1.89, 42.93], [-3.54, 2.24, 42.76], [-11.76, 1.26, 42.28], [-2.62, 4.39, 41.85], [-11.96, 3.64, 41.46], [-2.8, 6.74, 40.96], [-2.22, 2.0, 40.72], [-4.74, 2.3, 40.3], [-11.98, 0.62, 39.81], [-2.95, 3.79, 39.38], [-11.13, 2.87, 39.13], [-1.98, 5.99, 38.69], [-2.49, 1.4, 38.24], [-4.92, 1.65, 37.79], [-1.52, 3.61, 37.52], [-4.08, 3.91, 37.08], [-11.31, 2.22, 36.61], [-2.26, 5.39, 36.18], [-1.65, 0.66, 35.93], [-4.08, 0.91, 35.46], [-1.85, 3.01, 35.03], [-4.3, 3.27, 34.61], [-12.51, 2.32, 34.15], [-3.45, 5.51, 33.97], [-1.84, 0.05, 33.46], [-1.68, 6.98, 32.87], [-0.88, 2.36, 32.67], [-3.39, 2.46, 32.41]], "largest_force_eV_per_A": 0.018}, "run_times": ["structure search with the learned potential PET-MAD and D3 (228 atoms): 328 s on 16 vCPUs (AMD EPYC).", "r²SCAN+rVV10 potentials and edges of a bulk crystal in our DFT code (6 atoms): 5 s on 16 vCPUs (AMD EPYC).", "HSE06 band edges of a bulk crystal in our DFT code (6 atoms): 9 s on 16 vCPUs (AMD EPYC).", "r²SCAN+rVV10 relaxation of a slab in our DFT code, 5 runs (96 to 228 atoms): 103 to 1,052 s each on 16 vCPUs (AMD EPYC).", "r²SCAN+rVV10 single point of a slab in our DFT code, 2 runs (228 atoms): 415 to 508 s each on 60 vCPUs (AMD EPYC, Intel Xeon).", "r²SCAN+rVV10 single point of a slab in our DFT code, 3 runs (96 to 132 atoms): 84 to 345 s each on 16 vCPUs (AMD EPYC, Intel Xeon)."]}